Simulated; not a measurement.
{"reaction": "Al(CH3CH(CH3)O)(CH3)I + HI → Al(CH3CH(CH3)O)I2 + CH4", "what": "Protolysis in the gas: the I of HI takes the place of CH3 on Al, and that leaves with its H.", "abbreviations": {"CH3CH(CH3)O": "isopropoxide"}, "about": "One reaction of two uncharged molecules in the gas. The first is a precursor for atomic layer or chemical vapour deposition, a fragment of one or the product of its earlier exchanges, and the other a co-reactant, etchant, by-product or radical that it may meet. Such reactions run where doses overlap, and are only analogues of those on a surface. The reaction was listed by rule, so the same pair may react faster in another way, and its molecules may never have been made. Each is taken as a monomer, though some, such as BH3 and many of Al's, dimerise. Formulas show which atoms are joined, and no multiple bonds.", "method": {"program": "PySCF 2.15.1, in Gaussian basis sets with density fitting. Elements beyond Kr have scalar-relativistic core potentials, and lighter ones no relativity.", "search": "The learned potential OrbMol-v2 searched each molecule's shapes, conformers and spins. It sought the path from random guesses with the bonds half made, and by drawing the free molecules together, and followed each saddle down on both sides. Isomers of one complex are taken to interconvert freely.", "structures": "The lowest few forms of each molecule and the lowest path's saddles were relaxed in ωB97X-D3(BJ), in def2-TZVP with def2-SVP on C and H. So were that path's intermediates, and the reactants' complex and the deepest one where the potential binds them by over 34 kJ/mol, in one whole spin. That functional also gave the harmonic vibrations (by finite differences), the dipoles, the Mayer bond orders and the Hirshfeld charges, whose free atoms are spherical, spin-restricted Hartree–Fock ones.", "energies": "Single points on those structures in def2-TZVPD, with no counterpoise correction. ωB97M-V is the main method, and each molecule has the spin that is lowest in it. Open shells are unrestricted, and so is a singlet saddle, pair's complex or molecule with a partly filled d shell, where ωB97X-D3(BJ) finds that lower. Those states were tested for stability only in that functional, from which the others start. The d⁰ molecules of Cr, Ru and Os were tested too, unless a doubt says otherwise, but are taken as open shells only where all four functionals prefer that by 8 kJ/mol or more, since exact exchange favours it. Other singlet molecules are restricted and untested. r²SCAN has no exact exchange, and usually puts barriers too low. Spin–orbit coupling is left out, but for the levels of free O, OH and halogen atoms, which are from separate first-order PBE0 runs in our DFT code.", "CCSD(T)": "On restricted Hartree–Fock orbitals with a frozen core, in def2-TZVPP, plus MP2's change on going to def2-QZVPP. It isn't extrapolated to a complete basis. Transition metals' outer s and p shells, and the d shells of Ga to Br and In to I, are correlated in these valence bases with no counterpoise correction, which overbinds their saddles and complexes (by up to 26 kJ/mol, or 39%, in a few tests in MP2).", "thermal_terms": "Ideal gases at 1 bar, of rigid rotors with unscaled harmonic vibrations, each in one conformer. The entropy of modes under about 100 cm⁻¹ is damped by Grimme's formula. All the methods share these terms.", "rates": "Transition-state theory from the free reactants over each saddle, with Eckart's tunnelling. That is in series with their meeting, as hard spheres 5 Å across, and with the products' parting, by detailed balance with such a meeting (or for a single product, with its falling apart at kT/h). They're forward rates, in the limit of high pressure, with any complex in a steady state. An error of 10 kJ/mol changes one eightfold at 300 °C. The shared entropies' error can be tenfold too, and isn't in the spread."}, "known_errors": ["Against measurements on small molecules, ωB97M-V missed three of our five marks. Its reaction enthalpies are off by 7 kJ/mol on average (8%) in 27 cases with no transition metal, which passed, and by 20 (24%) in 14 with one, which missed. Its 16 rates of abstraction are off threefold on average, which passed. Its 12 other rates are off twentyfold, and their changes between like cases by 106%, which missed. The worst are its only two of transition metals: Ti(NMe2)4 with NH3 is ten million times too slow, for no known reason, and Fe(CO)4 with H2, which changes spin, 20,000 times too fast. Its 20 activation energies are off by 7 kJ/mol (42%), which missed. In that order CCSD(T), which lacks that Ti case, is off by 6%, 16%, elevenfold, eightfold and 21%. Four more cases have no calculated rate. Nearly all the rates are of silanes and germanes, and none is of Mo, W, Ru, Rh or Ir, nor of an exchange between centres, a silylation, an addition to an oxo or a transfer of O.", "In 47 random cases with a rate, most of them small, a separate search from other random starts gave one over ten times higher in 1 (2%), by 300,000 times, and over ten times lower in 2.", "DFT refines only the potential's lowest saddle for a stage, unless that fails. "], "molecules": {"Al(CH3CH(CH3)O)(CH3)I": {"spin": "singlet", "reacting_bonds": ["Al–C 1.93 Å, order 1.14"], "charges_e": ["Al +0.55"], "dipole_D": 1.11, "symmetry_number": 1}, "HI": {"spin": "singlet", "reacting_bonds": ["H–I 1.61 Å, order 0.99"], "dipole_D": 0.51, "symmetry_number": 1}, "Al(CH3CH(CH3)O)I2": {"spin": "singlet", "reacting_bonds": ["Al–I 2.43 Å, order 1.26"], "charges_e": ["Al +0.47"], "dipole_D": 1.68, "symmetry_number": 1}, "CH4": {"spin": "singlet", "reacting_bonds": ["H–C 1.10 Å, order 1.00"], "dipole_D": 0.0, "symmetry_number": 12}}, "reaction_enthalpy_at_298_K_kJ_mol": {"ωB97M-V": -128.2, "PW6B95-D3(BJ)": -135.5, "PBE0-D3(BJ)": -133.4, "r²SCAN-D4": -134.2, "CCSD(T)": -135.0, "range": "7.3 kJ/mol, 5% of their mean size", "signs": "agree"}, "of_which_zero_point_kJ_mol": 12.2, "reaction_entropy_at_298_K_J_mol_K": -15.2, "ωB97M-V_reaction_free_energy_at_1_bar_kJ_mol": {"100 °C": -122.5, "200 °C": -120.8, "300 °C": -118.8, "400 °C": -116.6}, "paths": [{"whole_spin": "singlet", "tries": 208, "path": "The lowest found. A lower one may exist.", "stages": [{"saddle_between": "the reactants' complex and the products' complex, by descents on the potential, whose saddle is like this one", "imaginary_mode_cm-1": "788i", "enthalpy_over_the_free_reactants_at_298_K_kJ_mol": {"ωB97M-V": 32.3, "PW6B95-D3(BJ)": 19.6, "PBE0-D3(BJ)": 9.5, "r²SCAN-D4": 7.8, "CCSD(T)": 29.5, "range": "24.5 kJ/mol, 124% of their mean size", "signs": "agree"}, "of_which_zero_point_kJ_mol": 1.1, "entropy_at_298_K_J_mol_K": -161.4, "parting": ["Al–C 2.01 Å, order 0.90", "H–I 1.77 Å, order 0.63"], "forming": ["Al–I 2.78 Å, order 0.49", "H–C 1.67 Å, order 0.18"], "other_bonds_between_the_two": ["Al–H 1.92 Å, order 0.14"], "charge_on_the_first_reactants_atoms_e": -0.08, "structure_Å": "Al 0.00 0.00 0.00; C 1.63 1.11 0.39; H 2.12 1.71 -0.39; H 1.65 1.65 1.35; H 2.26 0.21 0.51; C -0.43 -3.23 -1.43; H 0.64 -3.49 -1.39; H -0.82 -3.22 -0.40; H -0.95 -4.01 -2.00; C -0.61 -1.87 -2.09; H -0.22 -1.92 -3.12; C -2.08 -1.45 -2.15; H -2.68 -2.18 -2.72; H -2.51 -1.39 -1.13; H -2.19 -0.46 -2.63; O 0.16 -0.89 -1.42; I -1.10 -0.86 2.03; I -1.39 2.32 -0.63; H 0.25 1.89 -0.14"}]}], "rates": {"°C": [100, 200, 300, 400], "log10_rate_constant_cm3_per_molecule_and_s": {"ωB97M-V": [-19.2, -18.2, -17.4, -16.9], "PW6B95-D3(BJ)": [-17.4, -16.8, -16.3, -15.9], "PBE0-D3(BJ)": [-16.0, -15.7, -15.4, -15.1], "r²SCAN-D4": [-15.8, -15.5, -15.2, -15.0], "CCSD(T)": [-18.8, -17.9, -17.2, -16.7], "range": [3.4, 2.7, 2.2, 1.9]}, "ωB97M-V_log10_chance_per_collision": [-9.6, -8.6, -7.9, -7.4], "ωB97M-V_limited_at_300_°C_by": "a saddle", "ωB97M-V_tunnelling_factor_at_the_highest_saddle": [1.5, 1.3, 1.2, 1.1]}, "run_times": ["search over shapes, conformers and spins, with the learned potential OrbMol-v2, 4 runs (2 to 17 atoms): 7 to 48 s each on 4 vCPUs (AMD EPYC, Intel Xeon).", "ωB97X-D3(BJ) relaxations and vibrations, and single points in four functionals, in PySCF, 2 runs (14 to 17 atoms): 746 to 1,040 s each on 8 vCPUs (AMD EPYC).", "ωB97X-D3(BJ) relaxations and vibrations, and single points in four functionals, in PySCF, 2 runs (2 to 5 atoms): 11 to 15 s each on 4 vCPUs (AMD EPYC).", "search for a reaction's path, with the learned potential OrbMol-v2, 2 runs (19 atoms): 477 to 580 s each on 16 vCPUs (AMD EPYC).", "ωB97X-D3(BJ) saddle search and vibrations, and single points in four functionals, in PySCF (19 atoms): 2,416 s on 8 vCPUs (AMD EPYC).", "CCSD(T) in a triple-zeta basis, and MP2 in that and a quadruple-zeta one, in PySCF, 3 runs (14 to 19 atoms): 2,062 to 5,722 s each on 32 vCPUs (AMD EPYC, Intel Xeon).", "CCSD(T) in a triple-zeta basis, and MP2 in that and a quadruple-zeta one, in PySCF, 2 runs (2 to 5 atoms): 5 to 7 s each on 4 vCPUs (AMD EPYC)."]}